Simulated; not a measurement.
{"title": "Electromigration barriers: the Cu interstitial in CuAl2", "crystal": {"formula": "CuAl2", "structure": "θ phase", "space group": "I4/mcm (140)", "r²SCAN conventional cell's edges in Å, and its angles": [6.002, 6.002, 4.799, 90.0, 90.0, 90.0]}, "method": "Plane-wave PAW DFT in our DFT code, in a periodic cell of 96 sites, at the perfect crystal's lattice at 0 K, with no spin–orbit coupling or zero-point energy. The learned potential PET-MAD proposed the starting structures, and gives none of the values. Structures and vibrations are r²SCAN's, without spin, with 0.25 eV of Gaussian smearing and k-points about 0.26 Å⁻¹ apart. Energies are single points on an interpolated mesh that is three times as fine, extrapolated from 0.15 eV of smearing to none, each with a search for lower electronic and magnetic states at 0.37 Å⁻¹. PBEsol and RPBE take those structures, scaled to their own volumes of the crystal. The smooth cutoff's middle is 450 eV in r²SCAN and 360 eV in the others. Each energy is corrected to zero pressure, by r²SCAN's stress and bulk modulus.", "lab_check": "This method missed its lab check. The main method differed from the measured values of 12 energies of vacancies' formation and migration by 12% on average; 5 elements' activation energies of self-diffusion by 3% on average; 5 elements' diffusion coefficients at high temperatures by a factor of 6.9 on average (all too low); 7 tracers' activation energies in compounds by 27% on average (5 too high); and 4 tracers' diffusion coefficients in compounds by a factor of 110 on average (all too low). Those are in Al, Co, Cu, Mo, MoSi2, Ni2Si, Ni3Al, NiAl, TiAl and W, and we found no firm value for Ru, Rh or Ir. Only the compounds' tracers were outside our limits. Compounds were taken as exactly stoichiometric, though a slight excess of one element can move their energies by more than these misses.", "our_tests": "In r²SCAN, in five or six crystals of high symmetry, cells of over twice the size moved 24 single defects' formation energies by 2% on average (0.13 eV at most), and 10 vacancies' barriers by 2% (0.08 eV). One of those cells' 9 searches for an interstitial missed its lowest form, by 0.2 eV. Denser k-points moved such energies by under 1% on average, and prefactors by up to threefold. A second search, on another potential, repeated 20 of 20 defects' barriers, and VASP's single points differed on 13 by under 1% on average (0.04 eV at most). A search can still miss a lower form or route. ", "about": "As this defect travels it carries 1 Cu atom with it. A migration barrier is the highest saddle of the lowest route found on which the defect advances without end, over the lowest form that has the same atoms, which needn't lie on that route. How much it carries depends on its number too, so the activation energy adds its formation energy, with atoms taken from or given to the bulk. That is an effective energy at 300 °C, with the chemical potentials that the bulk's single defects set at the exact composition. Rates are from classical harmonic transition-state theory, with the forms in equilibrium with each other, and are poor for barriers under about 0.15 eV. All methods use r²SCAN's vibrations of all the free atoms, in which any mode under 1.0 THz counts as that, but for a saddle's unstable one. Diffusion is that of a walk on the listed hops. A hop with no prefactor of its own takes that of r²SCAN's limiting one, and a form with no vibrations of its own takes the entropy of r²SCAN's lowest. The walk's count of parallel paths can be threefold off. The temperatures stand for a working chip, an accelerated test and the hottest step in making its wiring, at zero pressure. The current's force isn't calculated here. Lengths are in Å, volumes in Å³, charges in e and moments in μB. Bader charges are rough, and are left out where the program found their basins unstable.", "search": {"about": "The potential tried the extra atom's hops, alone and in exchange with a neighbour. The defect could have at most two further misplaced atoms or empty sites, within about 5 Å. It sought no saddle over 7 eV. r²SCAN screened the likely hops by single points, and refined the lowest routes by climbing-image elastic bands.", "on the potential": {"forms": 2, "elastic bands": 35}, "in r²SCAN": {"single points": 13, "relaxations": 1, "elastic bands": 3}}, "effective formation energy of its lowest form, eV": {"r²SCAN": 1.23, "PBEsol": 1.21, "RPBE": 1.01, "spread": "0.21 eV, or 19% of their mean size"}, "supercell": [[0.0, 12.0034, 0.0], [-12.0034, 0.0, 0.0], [-6.0017, 6.0017, 9.5986]], "perfect crystal, in r²SCAN": {"Al": {"mean Bader charge": 1.05, "mean Bader volume": 11.2}, "Cu": {"mean Bader charge": -2.1, "mean Bader volume": 20.8}}, "forms, with energies over each method's lowest": [{"form": 1, "energy, eV": {"r²SCAN": 0.0, "PBEsol": 0.0, "RPBE": 0.0}, "in r²SCAN": {"parts": [{"part": "Cu interstitial", "neighbours": {"Al": "1 at 2.26, 2 at 2.28, 2 at 2.50", "Cu": "4 at 2.57"}}], "structure": {"elements, in order": "Al64Cu33", "positions": [[-5.0307, 3.9501, 0.006], [-4.2425, 10.7617, 2.3995], [-3.978, 0.94, -0.0329], [-5.0638, 2.0304, 2.3997], [-11.0243, 3.9799, 0.0257], [-9.9563, 11.0434, 2.3995], [-9.9068, 0.9129, -0.0768], [-10.6117, 1.7965, 2.3998], [-8.0342, 6.9701, 2.3996], [-6.9327, 14.0503, 4.815], [-6.9219, 3.9603, 2.3996], [-8.0355, 5.0605, 4.8023], [-5.084, 9.9203, -0.0595], [-3.9608, 5.0482, 2.3995], [-3.9809, 6.9641, -0.0181], [-5.0726, 8.027, 2.3996], [-2.0405, 7.0064, 2.3996], [-12.9568, 14.0509, 4.893], [-13.2077, 4.3929, 2.4], [-14.0909, 5.0976, 4.8763], [-11.0542, 9.9735, 0.006], [-9.9355, 5.0687, 2.3998], [-9.9435, 6.9687, -0.0031], [-11.0438, 8.0826, 2.3995], [-11.0543, 9.9739, 4.7929], [-9.9493, 5.0549, 7.1903], [-9.9436, 6.9688, 4.8023], [-11.0515, 8.0542, 7.1934], [-7.998, 12.9635, 2.3997], [-6.9666, 8.0377, 4.8058], [-6.9773, 9.9319, 2.3996], [-8.0402, 11.0236, 4.8173], [-5.084, 9.9203, 4.8588], [-15.969, 5.0369, 7.1988], [-3.9808, 6.964, 4.8174], [-5.052, 8.0451, 7.2056], [-2.4574, 12.5474, 2.3998], [-12.9574, 8.0717, 4.8151], [-12.974, 9.9406, 2.3996], [-14.0644, 11.0263, 4.8323], [-14.0594, 12.9481, 7.2204], [-6.9328, 2.047, -0.0156], [-12.9521, 9.9545, 7.2045], [-8.0355, 5.0604, -0.0031], [-11.0236, 3.9807, 4.7748], [-9.9675, 11.0387, 7.1989], [-9.9069, 12.9167, 4.8762], [-11.0535, 14.047, 7.1923], [-8.0483, 12.9577, 7.1991], [-0.9546, 2.0462, -0.0952], [-6.9591, 9.9524, 7.2055], [-2.0877, 5.0976, -0.0768], [-5.0307, 3.9499, 4.7931], [-15.9508, 11.0568, 7.2079], [-3.978, 12.9435, 4.8324], [-5.0498, 14.0558, 7.2045], [-14.05, 6.956, 7.1991], [-6.9664, 8.0378, -0.0066], [-12.9604, 15.9542, 7.1923], [-8.04, 11.0234, -0.0183], [-8.0583, 6.946, 7.1767], [-0.9539, 8.0715, -0.0156], [-6.9503, 15.956, 7.1934], [-2.0611, 11.0262, -0.033], [-6.0362, 11.9888, 1.1837], [-6.036, 11.9887, 3.6157], [-12.0436, 12.0218, 1.2018], [-12.044, 12.0222, 3.597], [-8.9408, 3.0332, 3.6188], [-8.9951, 15.0101, 6.0016], [-5.9916, 5.9955, 1.1974], [-5.9915, 5.9955, 3.6017], [-2.9823, 2.9606, 3.5971], [-15.009, 14.9997, 6.0011], [-11.9709, 6.0635, 1.1807], [-11.9709, 6.0638, 3.6188], [-11.9973, 6.0095, 6.0016], [-12.0023, 5.994, 8.3866], [-9.0087, 9.0128, 3.6017], [-9.0092, 8.9978, 6.0021], [-6.0066, 5.9951, 6.0021], [-6.0065, 5.9965, 8.3965], [-3.0156, 8.9681, 3.6157], [-15.0122, 9.0035, 6.0115], [-14.9971, 9.0085, 8.3965], [-8.941, 3.0332, 1.1807], [-12.0082, 11.9986, 6.001], [-12.0083, 11.9969, 8.3955], [-9.0076, 8.9979, 8.3965], [-2.9825, 2.9607, 1.2019], [-6.0007, 11.9955, 6.0115], [-5.9956, 12.0107, 8.3965], [-15.0106, 14.9994, 8.3955], [-9.0087, 9.0128, 1.1974], [-9.0103, 15.0052, 8.3866], [-3.0155, 8.968, 1.1837], [-0.8607, 2.1403, 2.3981]]}}}], "hops, with energies likewise": [{"hop": 1, "from form": 1, "to form": 1, "moves": ["Cu goes 2.43 Å along about ⟨110⟩"], "saddle, eV": {"r²SCAN": 0.71, "PBEsol": 0.66, "RPBE": 0.57}}, {"hop": 2, "from form": 1, "to form": 1, "moves": ["Cu goes 2.95 Å along about ⟨102⟩"], "saddle, eV": {"r²SCAN": 0.72, "PBEsol": 0.65, "RPBE": 0.58}, "r²SCAN Vineyard prefactor from form 1, THz": 18.0}, {"hop": 3, "from form": 1, "to form": 1, "moves": ["Cu goes 3.0 Å along about ⟨112⟩"], "saddle, eV": {"r²SCAN": 1.35, "PBEsol": 1.24, "RPBE": 1.09}, "r²SCAN Vineyard prefactor from form 1, THz": 26.0}], "directions": {"in the basal plane": {"the hops in one period of r²SCAN's route, each in some orientation and sense": [3, 1], "limiting hop": {"r²SCAN": 3, "PBEsol": 3, "RPBE": 3}, "migration barrier, eV": {"r²SCAN": 1.35, "PBEsol": 1.24, "RPBE": 1.09, "spread": "0.26 eV, or 21% of their mean size"}, "activation energy, with its formation, eV": {"r²SCAN": 2.57, "PBEsol": 2.46, "RPBE": 2.1, "spread": "0.47 eV, or 20% of their mean size"}, "r²SCAN migration volume": 3.3, "rates": {"r²SCAN unstable mode, i THz": 3.3, "r²SCAN Vineyard prefactor from form 1, in the fixed cell, THz": 26.0, "modes too soft to be harmonic, which count as 1.0 THz, with a slightly unstable one negative": [0.9], "prefactor with thermal expansion, as used, THz": 98.0, "log10 of the passages over one such saddle each way, per second, over the number of defects in the lowest form": {"100 °C": {"r²SCAN": -4.2, "PBEsol": -2.8, "RPBE": -0.7, "spread": 3.5}, "300 °C": {"r²SCAN": 2.2, "PBEsol": 3.1, "RPBE": 4.4, "spread": 2.2}, "400 °C": {"r²SCAN": 3.9, "PBEsol": 4.7, "RPBE": 5.9, "spread": 2.0}}}, "log10 of the defect's own diffusion coefficient at 300 °C, in cm²/s": {"r²SCAN": -12.9, "PBEsol": -12.0, "RPBE": -10.6}, "limiting saddle, in r²SCAN": {"moving atoms": [{"element": "Cu", "off the straight line": 0.18, "neighbours": {"Al": "2 at 2.24, 2 at 2.68", "Cu": "1 at 2.27, 1 at 2.38"}}], "structure": {"elements, in order": "Al64Cu33", "positions": [[-5.1318, 3.978, -0.0368], [-4.1827, 10.8404, 2.3752], [-3.9739, 1.0017, 0.0491], [-5.1129, 2.0551, 2.4493], [-10.8404, 4.1826, 0.0245], [-9.9496, 11.047, 2.4089], [-9.9131, 0.9338, -0.0256], [-11.0888, 2.0409, 2.369], [-8.0646, 6.9609, 2.3939], [-6.965, 14.0603, 4.7963], [-6.995, 3.969, 2.3976], [-8.0606, 5.0472, 4.7919], [-5.0575, 9.9511, -0.0503], [-3.978, 5.1318, 2.4365], [-3.969, 6.995, 0.0021], [-5.0506, 8.0433, 2.4036], [-2.028, 6.9817, 2.3914], [-12.9201, 14.064, 4.8613], [-13.005, 3.9739, 2.3506], [-14.0331, 4.9916, 4.7866], [-11.047, 9.9496, -0.0092], [-9.9511, 5.0575, 2.45], [-9.953, 6.9774, -0.0038], [-11.0386, 8.0312, 2.3976], [-11.0332, 9.948, 4.8258], [-9.9576, 5.0523, 7.2077], [-9.9594, 6.9586, 4.7959], [-10.9933, 8.0314, 7.2117], [-8.0566, 12.9618, 2.4059], [-6.9702, 8.0244, 4.7618], [-6.9774, 9.953, 2.4035], [-8.0895, 11.059, 4.7761], [-5.0745, 9.9201, 4.8154], [-15.9497, 5.0315, 7.1725], [-3.9208, 6.8873, 4.7349], [-4.9509, 7.9868, 7.0041], [-2.3132, 12.4947, 3.0027], [-12.934, 8.0416, 4.7964], [-12.9372, 9.9131, 2.4253], [-13.9884, 10.9526, 4.9942], [-14.0261, 12.9719, 7.2365], [-6.9817, 2.028, 0.0083], [-12.889, 9.9225, 7.2635], [-8.0433, 5.0507, -0.0039], [-11.0539, 3.9559, 4.7906], [-9.9383, 11.0326, 7.2136], [-9.9724, 12.9677, 4.8059], [-11.0489, 14.0623, 7.2064], [-8.0586, 12.9667, 7.202], [-0.4913, 2.3132, -0.6029], [-6.9524, 10.0087, 7.0747], [-2.0551, 5.1129, -0.0496], [-5.0309, 3.9366, 4.7847], [-15.9218, 11.0762, 7.1829], [-4.0071, 12.9541, 4.9236], [-5.0573, 14.0912, 7.2222], [-14.0433, 6.9323, 7.2019], [-6.9609, 8.0647, 0.0058], [-12.9603, 15.9611, 7.2024], [-8.0312, 11.0386, 0.002], [-8.0623, 6.9185, 7.1369], [-0.9584, 8.0566, -0.0062], [-6.966, 15.9741, 7.1924], [-2.041, 11.0888, 0.0307], [-6.0148, 12.0162, 1.1989], [-6.0384, 11.991, 3.6158], [-11.9487, 11.9487, 1.1998], [-11.9874, 11.9732, 3.6288], [-9.0212, 2.993, 3.6033], [-9.0069, 15.0086, 5.9992], [-6.0299, 6.0299, 1.1998], [-6.0211, 5.9857, 3.5815], [-2.9855, 2.9135, 3.5694], [-15.001, 14.9978, 5.9998], [-12.0161, 6.0148, 1.2008], [-12.0137, 5.9948, 3.6017], [-11.9997, 5.998, 5.9991], [-11.9964, 6.0121, 8.3966], [-9.011, 8.9961, 3.5937], [-8.9962, 8.9993, 5.9985], [-5.9993, 5.9718, 5.9622], [-5.9715, 5.9857, 8.3695], [-3.0027, 8.9791, 3.6129], [-14.9742, 8.9725, 5.9992], [-14.9808, 9.0044, 8.3855], [-9.0144, 2.9888, 1.2072], [-11.9735, 12.001, 6.0361], [-11.9874, 12.0229, 8.4168], [-8.9152, 8.9873, 8.4289], [-3.2362, 3.2362, 1.1998], [-6.0086, 12.0103, 5.9992], [-5.9893, 12.04, 8.3825], [-14.9977, 15.0127, 8.4046], [-9.0087, 9.0087, 1.1998], [-8.9946, 15.0229, 8.395], [-2.9888, 9.0144, 1.1925], [-1.6312, 1.6311, 1.1999]]}}}, "along c": {"the hops in one period of r²SCAN's route, each in some orientation and sense": [2, 2], "limiting hop": {"r²SCAN": 2, "PBEsol": 2, "RPBE": 2}, "migration barrier, eV": {"r²SCAN": 0.72, "PBEsol": 0.65, "RPBE": 0.58, "spread": "0.14 eV, or 21% of their mean size"}, "activation energy, with its formation, eV": {"r²SCAN": 1.95, "PBEsol": 1.86, "RPBE": 1.59, "spread": "0.35 eV, or 20% of their mean size"}, "r²SCAN migration volume": 2.1, "rates": {"r²SCAN unstable mode, i THz": 1.3, "r²SCAN Vineyard prefactor from form 1, in the fixed cell, THz": 18.0, "prefactor with thermal expansion, as used, THz": 42.0, "log10 of the passages over one such saddle each way, per second, over the number of defects in the lowest form": {"100 °C": {"r²SCAN": 3.9, "PBEsol": 4.9, "RPBE": 5.8, "spread": 1.9}, "300 °C": {"r²SCAN": 7.3, "PBEsol": 8.0, "RPBE": 8.5, "spread": 1.2}, "400 °C": {"r²SCAN": 8.3, "PBEsol": 8.8, "RPBE": 9.3, "spread": 1.0}}}, "log10 of the defect's own diffusion coefficient at 300 °C, in cm²/s": {"r²SCAN": -7.6, "PBEsol": -7.0, "RPBE": -6.4}, "limiting saddle, in r²SCAN": {"moving atoms": [{"element": "Cu", "off the straight line": 0.59, "neighbours": {"Al": "1 at 2.21, 2 at 2.27, 1 at 2.39, 1 at 2.73", "Cu": "2 at 2.60"}}], "structure": {"elements, in order": "Al64Cu33", "positions": [[-5.0341, 3.9468, 0.0059], [-3.9513, 11.0391, 2.3825], [-3.9448, 0.949, -0.0137], [-5.0071, 2.0316, 2.3914], [-11.0325, 3.958, -0.0289], [-9.9644, 11.0593, 2.4099], [-9.8944, 0.8947, -0.1192], [-10.8348, 1.9454, 2.1302], [-8.0215, 6.9689, 2.4166], [-6.9512, 14.0495, 4.7901], [-6.9013, 3.9405, 2.4106], [-8.0343, 5.0463, 4.7906], [-5.0302, 9.9602, -0.001], [-3.9308, 5.0261, 2.4097], [-3.9599, 6.9792, 0.0145], [-5.0387, 8.0441, 2.4142], [-2.0335, 6.9517, 2.3822], [-13.5185, 13.4754, 5.162], [-13.0446, 4.1551, 2.1301], [-14.004, 4.9935, 4.7931], [-11.0438, 9.9564, 0.006], [-9.9202, 5.0702, 2.3687], [-9.9559, 6.9724, 0.0407], [-11.05, 8.0888, 2.4107], [-11.0481, 9.9559, 4.7921], [-9.9298, 5.0606, 7.2449], [-9.9445, 6.9563, 4.7907], [-11.0373, 8.029, 7.1937], [-8.0386, 12.9569, 2.3823], [-6.9505, 8.0399, 4.7981], [-6.9465, 9.9517, 2.4144], [-8.0718, 11.0659, 4.8056], [-5.0489, 9.9414, 4.7805], [-15.9533, 5.0539, 7.2029], [-3.9248, 6.9189, 4.8054], [-5.0448, 8.0429, 7.175], [-2.0542, 12.9361, 2.3497], [-12.9443, 8.0389, 4.79], [-12.9587, 9.983, 2.3913], [-14.0691, 10.9355, 4.7917], [-14.1463, 12.8475, 7.5299], [-6.9268, 2.0373, -0.0252], [-12.9479, 9.913, 7.2281], [-8.0179, 5.0345, 0.0407], [-10.9161, 4.0743, 4.8862], [-9.9365, 11.0406, 7.2029], [-9.9976, 12.9903, 4.7931], [-11.0623, 14.0456, 7.2124], [-8.0477, 12.9654, 7.1837], [-0.9311, 2.056, -0.0433], [-6.9476, 9.9455, 7.175], [-2.0921, 5.0958, -0.1191], [-5.0342, 3.9425, 4.7919], [-16.0027, 10.9911, 7.193], [-4.055, 12.925, 4.792], [-5.0776, 14.0459, 7.2282], [-14.0285, 6.9427, 7.1836], [-6.9197, 8.0709, 0.0677], [-12.9482, 15.9314, 7.2121], [-8.011, 11.0303, 0.0145], [-8.0345, 6.9559, 7.1837], [-0.9497, 8.0636, -0.0251], [-6.9613, 15.9568, 7.1937], [-2.0379, 11.0455, -0.0137], [-5.9875, 12.0045, 1.1966], [-6.0231, 11.9918, 3.5872], [-11.9923, 11.9899, 1.1701], [-12.0218, 12.0466, 3.6141], [-8.9788, 3.0128, 3.5784], [-8.989, 14.9953, 5.9987], [-5.9683, 5.9982, 1.2282], [-5.978, 5.9922, 3.6096], [-2.943, 2.9689, 3.6141], [-15.0848, 15.0189, 6.0633], [-11.9664, 6.0658, 1.1647], [-11.9776, 6.0111, 3.5785], [-11.9987, 6.0012, 5.9987], [-11.9955, 5.9899, 8.3982], [-8.9982, 9.0124, 3.6097], [-8.9977, 8.9979, 5.9893], [-5.9925, 5.9928, 5.9893], [-5.9985, 5.9906, 8.377], [-2.9986, 8.9673, 3.587], [-15.0027, 8.9778, 5.9902], [-14.9935, 8.9838, 8.3822], [-8.9245, 3.0241, 1.1646], [-11.975, 11.9091, 6.0634], [-11.9828, 11.9876, 8.443], [-8.9999, 8.9919, 8.377], [-3.0006, 2.9982, 1.17], [-6.0128, 11.991, 5.9903], [-6.0066, 12.0003, 8.3823], [-15.0063, 15.011, 8.4431], [-8.9924, 9.0221, 1.2283], [-9.0005, 14.9983, 8.3982], [-2.986, 9.0029, 1.1966], [-0.3634, 2.623, 3.6679]]}}}}, "for reference, copper's vacancy, calculated alike": {"migration barrier, eV": {"r²SCAN": 0.81, "PBEsol": 0.82, "RPBE": 0.69}, "activation energy, with its formation, eV": {"r²SCAN": 1.96, "PBEsol": 2.07, "RPBE": 1.68}}, "run_times": ["r²SCAN relaxation of the crystal, and its stresses in each functional, in our DFT code (6 atoms): 61 s on 16 vCPUs (AMD EPYC).", "r²SCAN relaxation in our DFT code (96 atoms): 8 s on 16 vCPUs (AMD EPYC).", "r²SCAN single point, with a search for lower electronic states, in our DFT code, 5 runs (96 to 97 atoms): 25 to 36 s each on one H200.", "PBEsol single point, with a search for lower electronic states, in our DFT code, 5 runs (96 to 97 atoms): 13 to 20 s each on one H200.", "RPBE single point, with a search for lower electronic states, in our DFT code, 5 runs (96 to 97 atoms): 12 to 20 s each on one H200.", "r²SCAN vibrations in our DFT code, 5 runs (96 to 97 atoms): 11 to 197 s each on one H200.", "search for forms and paths on a learned potential (97 atoms): 542 s on 16 vCPUs (AMD EPYC).", "r²SCAN single points on proposed structures in our DFT code, 3 runs (97 atoms): 13 to 78 s each on 16 vCPUs (AMD EPYC).", "r²SCAN relaxation in our DFT code (97 atoms): 12 s on one H200.", "r²SCAN climbing-image elastic band in our DFT code, 3 runs (97 atoms): 23 to 32 s each on one H200."]}